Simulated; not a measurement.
{"formula": "Ba3LaB24", "space_group": "P4/mmm", "property": "orbital make-up of the electronic states", "method": {"name": "r²SCAN, with Löwdin's projections of the states", "program": "our DFT code", "known_error": "In our tests on 61 crystals, our DFT code and VASP agreed within 0.05 eV on a centre and 1 point on a share nine times in ten, but another choice of orbitals often changes a share by 10 to 60% of itself, and typically moves a centre by 0.1 eV, or by 0.3 for an early metal's d and 0.7 for a metal's p."}, "notes": ["Our DFT code projects the states on free atoms' orbitals, made orthogonal by Löwdin's method, and our own script averages over energy, so counts and shares are approximate.", "A shell's centre is the mean energy of the middle 80% of its filled states, over all its element's atoms, and its marks are the means around their 10% and 90% points. Its count includes its share of the bonds, so a formally empty shell has one too.", "Energies are from the Fermi level, and states are counted down to −12 eV, or −17 for Ba 5p, La 5d and B 2p. A shell may have gaps between its marks, so its centre is a mean and needn't be a level. Weight in a distant band can pull a mark far out, and the centre too.", "Densities of states are of both spins, and are converged to about 5%, except beside narrow peaks and in dips. Those at the Fermi level are averaged over about 0.1 eV, so beside a steep edge they take in its tail.", "The rest of the states lies in shells that aren't named, such as most elements' outer s, or in no orbital, as between the atoms. Most metals' empty p shells aren't projected on, so their neighbours' counts and shares take in part of that weight.", "The empty d shell of Ba is projected on for the shares, and not for the counts.", "The d shells of Ba and La are wide enough to take in part of the neighbours' states, so their weight in the filled states and at the Fermi level can be too high.", "The f shell of La is empty in the free atom, so its count is mixed in from other states, and its weight in the filled states and at the Fermi level depends much on the projection.", "These states are calculated without spin–orbit coupling, which would split Ba 5p."], "structure": {"cell": {"a": 4.233, "c": 16.953}, "sites": [["Ba", "1a", 0, 0, 0], ["Ba", "2g", 0, 0, 0.2503], ["La", "1b", 0, 0, 0.5], ["B", "2h", 0.5, 0.5, 0.0518], ["B", "2h", 0.5, 0.5, 0.1999], ["B", "2h", 0.5, 0.5, 0.3031], ["B", "2h", 0.5, 0.5, 0.4508], ["B", "8t", 0.2047, 0.5, 0.1259], ["B", "8t", 0.2031, 0.5, 0.3777]], "relaxed_in": "r²SCAN", "starting_structure": "a guess, made by putting other elements into another crystal's structure, and relaxing or resizing it with learned potentials"}, "values": {"filled_shells": {"Ba 5p": {"electrons_per_atom": 5.9, "centre_eV": -12.8, "lower_mark_eV": -13.4, "upper_mark_eV": -8.9}, "La 5d": {"electrons_per_atom": 1.6, "centre_eV": -4.51, "lower_mark_eV": -9.8, "upper_mark_eV": -0.5}, "La 4f": {"electrons_per_atom": 0.2, "centre_eV": -2.89, "lower_mark_eV": -6.6, "upper_mark_eV": -0.5}, "B 2p": {"electrons_per_atom": 2.5, "centre_eV": -4.87, "lower_mark_eV": -11.6, "upper_mark_eV": -2.0}}, "states_at_the_fermi_level_per_eV_per_atom": 0.05, "mean_states_per_eV_per_atom_in_ranges_from_the_fermi_level": {"−1.5 to 0 eV": 0.068, "−0.3 to 0 eV": 0.046, "0 to 0.3 eV": 0.054, "0 to 1.5 eV": 0.12}, "shares_at_the_fermi_level_percent": {"B 2p": 49, "Ba 5d": 21, "La 5d": 21, "La 4f": 6, "the rest": 2}, "states_at_the_fermi_level_per_eV_per_atom_of_its_element": {"Ba 5d": 0.1, "La 5d": 0.3, "La 4f": 0.082, "B 2p": 0.029}}, "ground_state": {"method": "r²SCAN", "program": "our DFT code", "energy_above_hull_meV_per_atom": 0, "magnetic_order": "none"}, "notes_on_the_results": {"notes": ["Within 1.5 eV of the Fermi level the density of states, per eV and atom and averaged over about 0.1 eV, is highest (0.30) at the upper end of that range. Within 1.5 eV of the Fermi level it is lowest (0.032) at −0.50 eV."]}, "run_times": {"this_property": ["Our DFT code, r²SCAN single point with density of states, 2 runs (28 atoms, 243 k-points, 1,024-point k-mesh for the density of states): 30 to 39 s each on 16 vCPUs (AMD EPYC).", "Of these, the runs added for the analysis of the shells (methods run: r²SCAN) used 10 vCPU-minutes.", "Of these, the runs added for the analysis of the Fermi level (methods run: r²SCAN) used 8.0 vCPU-minutes.", "A calculation may also rest on runs that weren't added for it."]}}